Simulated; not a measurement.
{"property": "segregation of a dopant, solute or vacancy to a planar fault", "host": "Ge", "host_structure": "diamond-cubic", "fault": "coherent twin boundary on (1 1 1)", "guest": "interstitial Co, at a charge of +1", "series": ["Interstitials at the coherent twin boundary on (1 1 1) in diamond-cubic Ge"], "definition": "A segregation energy is that of the cell with the guest at a site, less that with it at the reference, 6.2 Å from the fault's middle. A negative one means that the fault binds the guest. The cell has a uniform background of opposite charge, and no free carriers. The record is for this charge alone, which needn't be the stable one.", "method": "r²SCAN, with plane waves and PAW, in a fixed periodic cell of 240 sites, in which the faults lie 16 Å apart and the guest 13.9 Å from its images. The learned potential PET-MAD, which knows no charge, relaxed 17 starts, in the empty spheres and bonds near the fault and far from it. r²SCAN relaxed every atom from 15 starts, among them the potential's lowest forms, shaken and without symmetry. The plane waves faded out smoothly about a cutoff of 510 eV, with Gaussian smearing of 0.01 eV, and energies are taken to zero width. The k-mesh was 2×2×1, shifted off Γ. The DFT code's search for lower electronic states ran on each final structure, and included magnetic ones. HSE06 and PBEsol repeated the main sites as single points on r²SCAN's structures, at 390 and 390 eV. The structures were scaled by 1.000 for PBEsol, which brings the pure host to that functional's own volume. There is no spin–orbit coupling, and no vibration or temperature. Neighbours are listed out to 3.00 Å, or to 1.22 times the nearest one's distance if that is more.", "known_errors": "No segregation energy has been checked against a measurement. Wider or longer cells moved ten guests' energies by 0.003 eV (3%) on average, and at most by 0.019. A search with about three times the starts, and harder shakes, changed one of 32 cases drawn at random by over 0.01 eV: an interstitial H, by 0.08. None of those guests had a lone pair.", "doubts": ["Some of these results are doubtful; see the notes after them."], "segregation_energy_on_the_lowest_site_found_in_the_fault's_own_layers_eV": {"r2SCAN": -0.046, "HSE06": 0.167, "PBEsol": -0.313}, "agreement": "The methods disagree on the sign. They span 0.48, or 274% of their mean size.", "sites": [{"height_ang": 0.0, "segregation_energy_eV": {"r2SCAN": -0.046, "HSE06": 0.167, "PBEsol": -0.313}, "r2SCAN": {"neighbours_ang": "2 Ge at 2.315, 4 Ge at 2.494", "bader_charge_e": 0.2, "moment_muB": 1.57, "gap_on_a_mesh_that_misses_the_band_edges_eV": 0.46}}, {"height_ang": 0.0, "segregation_energy_eV": {"r2SCAN": 0.28}, "r2SCAN": {"neighbours_ang": "2 Ge at 2.439, 2 Ge at 2.446, 2 Ge at 2.613", "bader_charge_e": 0.3, "moment_muB": 1.68, "gap_on_a_mesh_that_misses_the_band_edges_eV": 0.53}}, {"height_ang": 0.03, "segregation_energy_eV": {"r2SCAN": 0.007}, "r2SCAN": {"neighbours_ang": "1 Ge at 2.278, 1 Ge at 2.315, 1 Ge at 2.618, 2 Ge at 2.625, 1 Ge at 2.655, 2 Ge at 2.664", "bader_charge_e": 0.2, "moment_muB": 1.55, "gap_on_a_mesh_that_misses_the_band_edges_eV": 0.53}}, {"height_ang": 1.66, "segregation_energy_eV": {"r2SCAN": 0.071}, "r2SCAN": {"neighbours_ang": "2 Ge at 2.397, 2 Ge at 2.458, 2 Ge at 2.474", "bader_charge_e": 0.23, "moment_muB": 1.61, "gap_on_a_mesh_that_misses_the_band_edges_eV": 0.39}}, {"height_ang": 2.88, "segregation_energy_eV": {"r2SCAN": -0.032}, "r2SCAN": {"neighbours_ang": "4 Ge at 2.520, 6 Ge at 2.862", "bader_charge_e": 0.37, "moment_muB": 1.76, "gap_on_a_mesh_that_misses_the_band_edges_eV": 0.73}}, {"height_ang": 3.28, "segregation_energy_eV": {"r2SCAN": 0.148}, "r2SCAN": {"neighbours_ang": "1 Ge at 2.408, 1 Ge at 2.419, 2 Ge at 2.433, 1 Ge at 2.492, 1 Ge at 2.497", "bader_charge_e": 0.25, "moment_muB": 1.64, "gap_on_a_mesh_that_misses_the_band_edges_eV": 0.43}}, {"height_ang": -3.69, "segregation_energy_eV": {"r2SCAN": -0.023}, "r2SCAN": {"neighbours_ang": "4 Ge at 2.521, 3 Ge at 2.857, 3 Ge at 2.862", "bader_charge_e": 0.37, "moment_muB": 1.75, "gap_on_a_mesh_that_misses_the_band_edges_eV": 0.77}}, {"height_ang": -4.91, "segregation_energy_eV": {"r2SCAN": 0.16}, "r2SCAN": {"neighbours_ang": "2 Ge at 2.399, 2 Ge at 2.460, 2 Ge at 2.474", "bader_charge_e": 0.24, "moment_muB": 1.62, "gap_on_a_mesh_that_misses_the_band_edges_eV": 0.43}}, {"height_ang": 6.16, "role": "the reference", "stands_at_eV": 0.0, "r2SCAN": {"neighbours_ang": "1 Ge at 2.516, 3 Ge at 2.522, 3 Ge at 2.856, 3 Ge at 2.865", "bader_charge_e": 0.37, "moment_muB": 1.76, "gap_on_a_mesh_that_misses_the_band_edges_eV": 0.78}}, {"height_ang": -6.57, "segregation_energy_eV": {"r2SCAN": 0.172}, "r2SCAN": {"neighbours_ang": "1 Ge at 2.399, 1 Ge at 2.404, 4 Ge at 2.469", "bader_charge_e": 0.25, "moment_muB": 1.63, "gap_on_a_mesh_that_misses_the_band_edges_eV": 0.46}}, {"height_ang": 8.2, "segregation_energy_eV": {"r2SCAN": 0.171}, "r2SCAN": {"neighbours_ang": "2 Ge at 2.399, 2 Ge at 2.459, 2 Ge at 2.476", "bader_charge_e": 0.24, "moment_muB": 1.62, "gap_on_a_mesh_that_misses_the_band_edges_eV": 0.44}}], "clean_fault_r2SCAN": {"energy_mJ_per_m2": 34.0, "expansion_along_the_normal_ang": 0.012, "volume_for_each_site_ang3": 22.88}, "perfect_crystal_r2SCAN": {"space_group": "Fd-3m (227)", "unstrained_cell_to_which_the_indices_refer": {"a_ang": 5.677, "b_ang": 5.677, "c_ang": 5.677, "alpha": 90.0, "beta": 90.0, "gamma": 90.0}, "bulk_modulus_at_fixed_shape_and_sites_GPa": 72, "unstrained_gap_eV": 0.36}, "structures_r2SCAN": {"about": "The atoms are those nearest the guest, in Å from it, with z along the fault's normal.", "cell_ang": [[12.042, -6.952, 0.0], [0.0, 13.905, 0.0], [0.0, 0.0, 32.798]], "at_a_height_of_0.0_ang": ["Co 0.000 0.000 0.000", "Ge 0.000 0.715 -2.202", "Ge -0.001 0.715 2.202", "Ge -2.079 -0.562 -1.257", "Ge 2.080 -0.561 1.258", "Ge -2.079 -0.562 1.258", "Ge 2.080 -0.561 -1.257", "Ge 0.001 2.989 -1.251", "Ge 0.000 2.989 1.252", "Ge 2.009 -2.867 -2.083", "Ge 2.009 -2.867 2.083", "Ge -2.009 -2.867 -2.083", "Ge -2.009 -2.867 2.083", "Ge 0.001 -4.000 -1.239", "Ge 0.001 -4.000 1.239"], "at_the_reference": ["Co 0.000 0.000 0.000", "Ge -0.001 -0.002 2.516", "Ge -0.002 2.374 -0.848", "Ge 2.055 -1.190 -0.848", "Ge -2.058 -1.189 -0.848", "Ge -0.001 2.334 1.643", "Ge -2.023 -1.169 1.642", "Ge 2.022 -1.170 1.643", "Ge 2.020 1.166 -1.662", "Ge -2.022 1.166 -1.662", "Ge -0.001 -2.335 -1.662"]}, "notes_on_the_results": {"doubts": ["In PBEsol the largest moments at the main sites are 1.49 and 0.73 μB, unlike r²SCAN's, so its energies are of another magnetic state."]}, "run_times": ["r²SCAN relaxation of the perfect crystal, in the DFT code (2 atoms): 8 s on 8 vCPUs (AMD EPYC).", "r²SCAN relaxation of a fault, with single points of it and of the perfect crystal, in the DFT code (20 atoms): 69 s on 16 vCPUs (AMD EPYC).", "a search of a guest's sites and forms on the learned potential PET-MAD (240 atoms): 175 s on 16 vCPUs (AMD EPYC).", "r²SCAN runs of the wide cell without a guest, in the DFT code, 2 runs (240 atoms): 91 to 154 s each on 16 vCPUs (AMD EPYC, AMD EPYC 9755).", "r²SCAN relaxation and single point of a guest at one site, in the DFT code, 14 runs (241 atoms): 2,162 to 7,198 s each on 16 vCPUs (AMD EPYC 9755, Intel Xeon 6975P-C).", "r²SCAN relaxation and single point of a guest at one site, in the DFT code (241 atoms): 188 s on one H100.", "HSE06 single points on r²SCAN's structures, in the DFT code (241 atoms): 161 s on one H100.", "PBEsol search for the perfect crystal's volume, in the DFT code (2 atoms): 3 s on 8 vCPUs (AMD EPYC).", "PBEsol single points on r²SCAN's structures, in the DFT code, 2 runs (241 atoms): 590 to 934 s each on 16 vCPUs (Intel Xeon 6975P-C)."]}